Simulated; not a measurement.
{"formula": "MgIrIn", "space_group": "P4_2/mmc", "property": "plasma frequency and Fermi velocity", "method": {"name": "r²SCAN", "program": "The DFT code and BoltzTraP2 26.3.1", "known_error": "In our tests on 28 metals, its plasma frequencies missed the measured ones by 13% in the median and were mostly too high, most of all in the magnets Fe and FeSn, at 1.7 and 2.6 times the measured."}, "notes": ["BoltzTraP2 interpolated the bands from 384 irreducible k-points. The sums over the Fermi surface are at 300 K, without spin–orbit coupling. The plasma frequency is Drude's, unscreened. All electrons are taken to have one mean free path λ, which isn't calculated. Correlations that make electrons heavier are left out."], "caution": "The crystal's structure or ground state is in some doubt; see the notes after the results.", "values": {"plasma_frequency_eV": 6.16, "rms_fermi_velocity_1e5_m_per_s": 9.88, "resistivity_times_mean_free_path_1e-16_ohm_m2": 13.1, "lowest_plasma_frequency_eV": 4.49, "highest_plasma_frequency_eV": 6.84, "resistivity_times_mean_free_path_along_best_axis_1e-16_ohm_m2": 10.8, "resistivity_times_mean_free_path_along_worst_axis_1e-16_ohm_m2": 22.6}, "structure": {"cell": {"a": 4.55, "c": 5.913}, "sites": [["Mg", "2c", 0, 0.5, 0], ["Ir", "2e", 0, 0, 0.25], ["In", "2d", 0, 0.5, 0.5]], "relaxed_in": "r²SCAN", "starting_structure": "a guess, made by putting other elements into another crystal's structure, and relaxing or resizing it with learned potentials"}, "ground_state": {"method": "r²SCAN", "program": "dft", "energy_above_hull_meV_per_atom": 0, "magnetic_order": "none"}, "notes_on_the_results": {"notes": ["The plasma frequency is 6.84 eV in the ab plane and 4.49 along c, with a root mean square of 6.16. On their own k-mesh, these sums have 0.30 states per eV and atom at the Fermi level.", "The resistivity times λ is 10.8 × 10⁻¹⁶ Ω m² in the ab plane and 22.6 along c, with a harmonic mean of 13.1.", "The remaining notes are on the crystal's structure and ground state.", "Learned potentials relaxed some other structures of this formula and put them higher, and DFT didn't calculate them, so one may still be lower."]}, "run_times": {"this_property": ["r²SCAN single point with band energies, 2 runs (6 atoms, 360 k-points): 11 s (bands at 70 k-points) and 16 s (bands at 165 k-points) on 4 vCPUs.", "r²SCAN single point with band energies, 3 runs (6 atoms, 360 k-points): from 9 s (bands at 384 k-points) to 10 s (bands at 320 k-points) on 16 vCPUs (AMD EPYC), summing to 28 s.", "BoltzTraP2, band interpolation and Boltzmann transport, 3 runs (6 atoms, 4 bands): from 6 s (70 irreducible k-points) to 13 s (384 irreducible k-points) on 4 vCPUs (AMD EPYC), summing to 26 s.", "Together these used 11 vCPU-minutes."]}}